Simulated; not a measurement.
{"series": "Single impacts of Cl at 5 eV on bare monoclinic HfO₂(-111), along the normal", "what_changes": "the aim", "about": "These values are gathered from the members' own records, and the series may have further members that aren't given here. A pair of members is compared in the methods that have both. The methods disagree on it if two put it in opposite orders, each by more than any stated margin, and it's otherwise too close to tell if one is within that margin. Signs are counted likewise. A percentage is null where the mean size is within the margin. Agreement between methods doesn't show that they're right.", "quantities": [{"quantity": "the share of its energy that the projectile takes away, in %", "methods_and_checks": ["Each value is from one trajectory of a neutral atom into a slab at rest, by Born–Oppenheimer dynamics in VASP in the functional that is named. It hasn't been checked against measurements. The periodic cells are small, which can change what leaves and the damage. Such cells were tested against much larger ones with Ar, on a learned potential. Where either cell lost an atom off its top, both lost as many in about 70%. The counts of broken bonds differed by 28% of their mean. Bonds are judged by distance."], "members": [{"member": "a point 0.1 Å from the highest Hf atom", "note": "In r²SCAN: The Cl is reflected, and keeps 1.32 eV (26.5% of its energy). Nothing else leaves within 184 fs. No bond is left broken or new.", "r²SCAN": 26.5}, {"member": "point 1 of an evenly scattered sequence", "note": "In r²SCAN: The Cl stays, and once relaxed lies 1.0 Å above the host's top, bonded to 2 Hf (2.69 to 2.87 Å). Nothing leaves within 440 fs. Once relaxed, the slab's remaining atoms are within 0.3 Å of their places, and no bond between them is broken or new. Its own record lists a doubt.", "r²SCAN": 0.0}]}, {"quantity": "the projectile's greatest depth beneath the host's highest atom, in Å", "methods_and_checks": ["Each value is from one trajectory of a neutral atom into a slab at rest, by Born–Oppenheimer dynamics in VASP in the functional that is named. It hasn't been checked against measurements."], "members": [{"member": "a point 0.1 Å from the highest Hf atom", "r²SCAN": -0.94}, {"member": "point 1 of an evenly scattered sequence", "note": "Its own record lists a doubt.", "r²SCAN": -0.16}]}, {"quantity": "the greatest kinetic energy of any of the slab's atoms, in eV", "methods_and_checks": ["Each value is from one trajectory of a neutral atom into a slab at rest, by Born–Oppenheimer dynamics in VASP in the functional that is named. It hasn't been checked against measurements."], "members": [{"member": "a point 0.1 Å from the highest Hf atom", "r²SCAN": 2.12}, {"member": "point 1 of an evenly scattered sequence", "note": "Its own record lists a doubt.", "r²SCAN": 1.23}]}, {"quantity": "the potential energy at the step with the greatest force on the projectile, in eV", "methods_and_checks": ["Single points in VASP on structures from one r²SCAN trajectory for each member, counted from the slab at rest and the projectile far away. All the methods share those structures, and what an impact leaves is partly chance, so their agreement doesn't make a jump between members a trend. No such energy has been checked against a measurement."], "members": [{"member": "a point 0.1 Å from the highest Hf atom", "r²SCAN": 3.99, "r²SCAN+rVV10": 3.82, "PBEsol": 3.51, "RPBE": 4.65}, {"member": "point 1 of an evenly scattered sequence", "note": "Its own record lists a doubt.", "r²SCAN": 2.97, "r²SCAN+rVV10": 2.73, "PBEsol": 2.32, "RPBE": 3.62}], "agreement": {"margin": 0.2, "all methods": {"on_each_member's_sign": {"agree": 2, "disagree": 0}, "on_each_pair's_order": {"agree": 1, "disagree": 0}}, "r²SCAN+rVV10 against r²SCAN": {"on_each_member's_sign": {"agree": 2, "disagree": 0}, "on_each_pair's_order": {"agree": 1, "disagree": 0}, "mean_difference": -0.205, "mean_absolute_difference_as_percent_of_the_mean_size": 5.9, "mean_absolute_difference_in_changes_between_members_as_percent_of_their_mean_size": 6.9}, "PBEsol against r²SCAN": {"on_each_member's_sign": {"agree": 2, "disagree": 0}, "on_each_pair's_order": {"agree": 1, "disagree": 0}, "mean_difference": -0.565, "mean_absolute_difference_as_percent_of_the_mean_size": 16.2, "mean_absolute_difference_in_changes_between_members_as_percent_of_their_mean_size": 16.7}, "RPBE against r²SCAN": {"on_each_member's_sign": {"agree": 2, "disagree": 0}, "on_each_pair's_order": {"agree": 1, "disagree": 0}, "mean_difference": 0.655, "mean_absolute_difference_as_percent_of_the_mean_size": 18.8, "mean_absolute_difference_in_changes_between_members_as_percent_of_their_mean_size": 1.0}}}]}